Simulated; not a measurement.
{"title": "V dissolved in TiC", "series": ["Guests in TiC, between the sites", "Guests in TiC, on the Ti site", "V in conducting carbides, between the sites", "V in conducting carbides, on a metal's site"], "method": "Plane-wave PAW DFT in our DFT code, in a neutral periodic cell of the ideal crystal, of fixed size, at 0 K, with no zero-point energy or spin–orbit coupling. The learned potential PET-OMat-S 1.0 proposed starting structures, and gives none of the values. r²SCAN relaxed them with quicker settings: a 2×2×2 k-mesh, a smearing of 0.2 eV, coarser grids, larger cores for a host's late metals, and plane waves that fade out around 390 eV. r²SCAN's energies are single points at those structures, on a 6×6×6 mesh (interpolated from a coarser one) with that cutoff at 390 eV and a search for lower electronic and magnetic states, and are extrapolated from a smearing of 0.1 eV to none. PBEsol, RPBE and optB86b-vdW gave single points on the coarse mesh, with spin only where r²SCAN has moments and with those structures stretched to each one's own lattice, and take r²SCAN's correction for the mesh.", "definitions": "A solution energy is that of putting one guest atom in the crystal, and is positive where that costs energy. The guest comes from body-centred cubic V. A removed host atom goes to a reservoir at either of two limits. Each is where the host meets that pure element (hexagonal close-packed Ti; diamond) or, if that comes first, where the other element's vacancies cost nothing. Each method has its own limits, which are named as in r²SCAN. These are outer bounds, which ignore antisites, the host's other compounds and any that the guest would form. A relaxation volume is by how much the defect would swell a free crystal, from the cell's pressure. The strain energy is roughly what that swelling would take off the solution energy, and hasn't been taken off. A route's highest saddle includes the making of any vacancy, and so is its activation energy in equilibrium, along its easiest direction. Routes and sites that aren't listed aren't compared, and may be lower.", "known_errors": "These solution energies haven't been checked against measurements. Interstitials' barriers in compounds haven't been checked against measurements. In tests, a final mesh 1.6 times as dense moved 9 solution energies by 0.03 eV on average (0.9% of their size, and 0.06 eV at most). Cells of twice the size moved 15 solution energies by 0.05 eV on average (1.4% of their size, and 0.19 eV at most). VASP in our DFT code's place moved 9 solution energies by 0.01 eV on average (0.3% of their size, and 0.03 eV at most).", "host": {"name": "TiC", "structure": "rock salt", "space_group": "Fm-3m (225)", "r²SCAN lattice constants, Å": [4.328, 4.328, 4.328], "r²SCAN bulk modulus, GPa": 263, "supercell": "128 sites, at least 12.24 Å from their images", "formation energy, eV per atom": {"r²SCAN": -1.04, "PBEsol": -0.93, "RPBE": -0.88, "optB86b-vdW": -0.97}, "r²SCAN mean Bader charges, e": {"Ti": 1.79, "C": -1.79}, "r²SCAN chemical potentials, in eV from the pure elements'": {"Ti-rich (where C vacancies cost nothing)": {"Ti": -1.29, "C": -0.8}, "C-rich": {"Ti": -2.09, "C": 0.0}}}, "sites": {"on the Ti site": {"solution energy, eV": {"against pure Ti": {"r²SCAN": 0.77, "PBEsol": 0.66, "RPBE": 0.67, "optB86b-vdW": 0.72}, "Ti-rich (where C vacancies cost nothing)": {"r²SCAN": -0.52, "PBEsol": -0.52, "RPBE": -0.59, "optB86b-vdW": -0.35}, "C-rich": {"r²SCAN": -1.32, "PBEsol": -1.19, "RPBE": -1.09, "optB86b-vdW": -1.22}}, "agreement": "r²SCAN, PBEsol, RPBE and optB86b-vdW put its value against pure Ti from 0.66 to 0.77 eV, a spread of 14% of r²SCAN's value.", "in r²SCAN": {"guest's nearest atoms' distances, Å": {"C": [2.13, 2.13, 2.13, 2.13, 2.13, 2.13]}, "guest's Bader charge, e": 1.66, "guest's Bader volume, Å³": 7.8, "guest's moment, μB": 0.0, "relaxation volume, Å³": -2.9, "those distances in the perfect crystal, Å": {"C": [2.16, 2.16, 2.16, 2.16, 2.16, 2.16]}, "guest's distance from the site, Å": 0.0, "largest move of a host atom, Å": 0.04, "strain energy of the fixed cell, eV": 0.01, "atoms around the guest (x y z from it, Å)": "C 0.00 -2.13 0.00; C 0.00 0.00 2.13; C 2.13 0.00 0.00; C 0.00 0.00 -2.13; C -2.13 0.00 0.00; C 0.00 2.13 0.00; Ti 2.16 2.16 0.00; Ti -2.16 -2.16 0.00; Ti 0.00 -2.16 -2.16; Ti -2.16 0.00 -2.16; Ti 0.00 2.16 2.16; Ti 2.16 0.00 2.16; Ti 0.00 -2.16 2.16; Ti 0.00 2.16 -2.16; Ti 2.16 -2.16 0.00; Ti -2.16 2.16 0.00; Ti -2.16 0.00 2.16; Ti 2.16 0.00 -2.16"}}, "added, as an interstitial": {"solution energy, eV": {"r²SCAN": 6.56, "PBEsol": 6.95, "RPBE": 6.46, "optB86b-vdW": 6.77}, "agreement": "r²SCAN, PBEsol, RPBE and optB86b-vdW put it from 6.46 to 6.95 eV, a spread of 7% of r²SCAN's value.", "in r²SCAN": {"form": "The guest lies off the sites, 1.87 Å from the nearest.", "guest's nearest atoms' distances, Å": {"C": [1.87, 1.87, 1.87, 1.88], "Ti": [2.27, 2.27, 2.27, 2.27]}, "guest's Bader charge, e": 1.13, "guest's Bader volume, Å³": 7.2, "guest's moment, μB": 0.0, "relaxation volume, Å³": 21.6, "atoms around the guest (x y z from it, Å)": "C 1.08 1.08 -1.08; C 1.08 -1.08 1.08; C -1.08 1.08 1.08; C -1.08 -1.08 -1.08; Ti -1.32 1.30 -1.32; Ti -1.32 -1.32 1.30; Ti 1.30 -1.32 -1.32; Ti 1.31 1.31 1.31", "strain energy of the fixed cell, eV": 0.3}}}, "compared": {"Ti-rich (where C vacancies cost nothing)": {"lowest of these sites": {"r²SCAN": "Ti site", "PBEsol": "Ti site", "RPBE": "Ti site", "optB86b-vdW": "Ti site"}, "each route's highest saddle over the guest on its lowest site, eV": {"as an interstitial": {"r²SCAN": 8.14, "PBEsol": 8.27, "RPBE": 7.96, "optB86b-vdW": 7.96}}}, "C-rich": {"lowest of these sites": {"r²SCAN": "Ti site", "PBEsol": "Ti site", "RPBE": "Ti site", "optB86b-vdW": "Ti site"}, "each route's highest saddle over the guest on its lowest site, eV": {"as an interstitial": {"r²SCAN": 8.94, "PBEsol": 8.93, "RPBE": 8.46, "optB86b-vdW": 8.82}}}}, "run_times": ["r²SCAN relaxation of the perfect supercell, in our DFT code (128 atoms): 61 s on 16 vCPUs (AMD EPYC).", "r²SCAN single points at the full cutoff, on the fine mesh with a search for lower electronic states, and on the coarse mesh, in our DFT code (128 atoms): 355 s on 32 vCPUs (AMD EPYC).", "single points in PBEsol, RPBE, optB86b-vdW, in our DFT code (128 atoms): 114 s on 8 vCPUs (AMD EPYC).", "relaxations of a reference crystal or molecule in each functional, in our DFT code, 8 runs (1 to 8 atoms): 4 to 14 s each on 8 vCPUs (AMD EPYC).", "a search for single sites' forms with the learned potential PET-OMat-S 1.0, which only proposes structures (128 atoms): 99 s on 4 vCPUs (AMD EPYC).", "r²SCAN relaxations of one site, in our DFT code (128 atoms): 205 s on 8 vCPUs (AMD EPYC 9755).", "r²SCAN single points at the full cutoff, on the fine mesh with a search for lower electronic states, and on the coarse mesh, in our DFT code, 3 runs (128 to 129 atoms): 28 to 32 s each on one H100.", "single points in PBEsol, RPBE, optB86b-vdW, in our DFT code, 2 runs (128 to 129 atoms): 9 to 19 s each on one H100.", "a search for forms and paths with the learned potential PET-OMat-S 1.0, which only proposes structures (129 atoms): 967 s on 8 vCPUs (Intel Xeon).", "a stretch of the search for the lowest path, which is many r²SCAN relaxations and elastic bands, in our DFT code (129 atoms): 73 s on one H100."]}